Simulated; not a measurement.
{"series": "Guests on sites of Hf at the coherent twin boundary through the cations on (1 1 1) in rock-salt HfN", "what_changes": "the guest", "about": "These values are gathered from the members' own records, and the series may have further members that aren't given here. A pair of members is compared in the methods that have both. The methods disagree on it if two put it in opposite orders, each by more than any stated margin, and it's otherwise too close to tell if one is within that margin. Signs are counted likewise. A percentage is null where the mean size is within the margin. Agreement between methods doesn't show that they're right.", "quantities": [{"quantity": "the segregation energy on the site nearest the fault's middle, in eV", "methods_and_checks": ["Each energy is against a site far from the fault, and is negative where the fault binds the guest. r²SCAN relaxed a member in the DFT code, with plane waves and PAW, and any other functional is a single point on that structure, scaled to its own volume but for HSE06 and TASK. These segregation energies haven't been checked against measurements."], "members": [{"member": "a vacancy of Hf", "note": "The two farthest sites differ by 0.060 eV, or 4% of the largest energy near the fault, so the reference is that uncertain.", "r2SCAN": 1.371, "PBEsol": 0.956, "RPBE": 1.066}, {"member": "Mg on a site of Hf", "r2SCAN": 1.191, "PBEsol": 0.921, "RPBE": 0.947}, {"member": "Al on a site of Hf", "r2SCAN": 1.666, "PBEsol": 1.344, "RPBE": 1.371}, {"member": "Sc on a site of Hf", "r2SCAN": 0.441, "PBEsol": 0.359, "RPBE": 0.355}, {"member": "Ti on a site of Hf", "note": "The two farthest sites differ by 0.027 eV, or 8% of the largest energy near the fault, so the reference is that uncertain.", "r2SCAN": 0.33, "PBEsol": 0.242, "RPBE": 0.263}, {"member": "V on a site of Hf", "note": "In PBEsol the largest moments at the main sites are 1.16, 0 and 1.42 μB, unlike r²SCAN's, so its energies are of another magnetic state. In RPBE the largest moments at the main sites are 1.65, 0 and 1.77 μB, unlike r²SCAN's, so its energies are of another magnetic state.", "r2SCAN": 0.99, "PBEsol": 0.388, "RPBE": 0.555}, {"member": "Mn on a site of Hf", "r2SCAN": 0.623, "PBEsol": 0.361, "RPBE": 0.404}, {"member": "Fe on a site of Hf", "note": "The two farthest sites differ by 0.053 eV, or 8% of the largest energy near the fault, so the reference is that uncertain.", "r2SCAN": 0.696, "PBEsol": 0.508, "RPBE": 0.555}, {"member": "Cu on a site of Hf", "note": "The two farthest sites differ by 0.037 eV, or 4% of the largest energy near the fault, so the reference is that uncertain. The guest lies 0.43 Å off its site at the reference, and not every direction was tried at each site. ", "r2SCAN": 0.988, "PBEsol": 0.692, "RPBE": 0.717}, {"member": "Ga on a site of Hf", "r2SCAN": 0.745, "PBEsol": 0.807, "RPBE": 0.358}, {"member": "Ge on a site of Hf", "note": "The two farthest sites differ by 0.030 eV, or 19% of the largest energy near the fault, so the reference is that uncertain. The main site has the off-centre form that r²SCAN prefers. ", "r2SCAN": -0.154, "RPBE": -0.09}, {"member": "Zr on a site of Hf", "note": "The two farthest sites differ by 0.028 eV, or 32% of the largest energy near the fault, so the reference is that uncertain.", "r2SCAN": -0.032, "PBEsol": -0.039, "RPBE": -0.022}, {"member": "Nb on a site of Hf", "note": "The two farthest sites differ by 0.071 eV, or 49% of the largest energy near the fault, so the reference is that uncertain.", "r2SCAN": 0.12, "PBEsol": -0.022, "RPBE": 0.078}, {"member": "Mo on a site of Hf", "note": "The two farthest sites differ by 0.071 eV, or 11% of the largest energy near the fault, so the reference is that uncertain.", "r2SCAN": 0.659, "PBEsol": 0.34, "RPBE": 0.501}, {"member": "Ru on a site of Hf", "note": "The two farthest sites differ by 0.221 eV, or 54% of the largest energy near the fault, so the reference is that uncertain. The guest lies 0.73 Å off its site at the reference, and not every direction was tried at each site. ", "r2SCAN": -0.068, "PBEsol": -0.426, "RPBE": -0.206}, {"member": "Pd on a site of Hf", "note": "The two farthest sites differ by 0.176 eV, or 33% of the largest energy near the fault, so the reference is that uncertain. The guest lies 0.57 Å off its site at the reference, and not every direction was tried at each site. ", "r2SCAN": 0.541, "PBEsol": 0.162, "RPBE": 0.307}, {"member": "Ta on a site of Hf", "note": "The two farthest sites differ by 0.047 eV, or 52% of the largest energy near the fault, so the reference is that uncertain.", "r2SCAN": -0.09, "PBEsol": -0.138, "RPBE": -0.089}, {"member": "W on a site of Hf", "note": "The two farthest sites differ by 0.080 eV, or 27% of the largest energy near the fault, so the reference is that uncertain.", "r2SCAN": 0.299, "PBEsol": 0.057, "RPBE": 0.193}, {"member": "Pt on a site of Hf", "note": "The two farthest sites differ by 0.179 eV, or 45% of the largest energy near the fault, so the reference is that uncertain. The guest lies 0.79 Å off its site at the reference, and not every direction was tried at each site. ", "r2SCAN": 0.402, "PBEsol": -0.027, "RPBE": 0.198}]}, {"quantity": "the segregation energy on the next site, 2.6 Å from the fault's middle, in eV", "methods_and_checks": ["Each energy is against a site far from the fault, and is negative where the fault binds the guest. r²SCAN relaxed a member in the DFT code, with plane waves and PAW, and any other functional is a single point on that structure, scaled to its own volume but for HSE06 and TASK. These segregation energies haven't been checked against measurements."], "members": [{"member": "a vacancy of Hf", "note": "The two farthest sites differ by 0.060 eV, or 4% of the largest energy near the fault, so the reference is that uncertain.", "r2SCAN": 0.342, "PBEsol": 0.216, "RPBE": 0.258}, {"member": "Mg on a site of Hf", "r2SCAN": -0.035, "PBEsol": -0.028, "RPBE": -0.025}, {"member": "Al on a site of Hf", "r2SCAN": -0.134, "PBEsol": -0.108, "RPBE": -0.111}, {"member": "Sc on a site of Hf", "r2SCAN": -0.005, "PBEsol": -0.003, "RPBE": 0.0}, {"member": "Ti on a site of Hf", "note": "The two farthest sites differ by 0.027 eV, or 8% of the largest energy near the fault, so the reference is that uncertain.", "r2SCAN": 0.11, "PBEsol": 0.095, "RPBE": 0.1}, {"member": "V on a site of Hf", "note": "In PBEsol the largest moments at the main sites are 1.16, 0 and 1.42 μB, unlike r²SCAN's, so its energies are of another magnetic state. In RPBE the largest moments at the main sites are 1.65, 0 and 1.77 μB, unlike r²SCAN's, so its energies are of another magnetic state.", "r2SCAN": 0.047, "PBEsol": 0.084, "RPBE": 0.063}, {"member": "Mn on a site of Hf", "r2SCAN": 0.022, "PBEsol": 0.045, "RPBE": 0.047}, {"member": "Fe on a site of Hf", "note": "The two farthest sites differ by 0.053 eV, or 8% of the largest energy near the fault, so the reference is that uncertain.", "r2SCAN": 0.11, "PBEsol": 0.07, "RPBE": 0.084}, {"member": "Cu on a site of Hf", "note": "The two farthest sites differ by 0.037 eV, or 4% of the largest energy near the fault, so the reference is that uncertain. The guest lies 0.43 Å off its site at the reference, and not every direction was tried at each site. ", "r2SCAN": 0.119, "RPBE": 0.089}, {"member": "Ga on a site of Hf", "r2SCAN": -0.08, "PBEsol": -0.063, "RPBE": -0.048}, {"member": "Ge on a site of Hf", "note": "The two farthest sites differ by 0.030 eV, or 19% of the largest energy near the fault, so the reference is that uncertain. The main site has the off-centre form that r²SCAN prefers. ", "r2SCAN": -0.108, "PBEsol": -0.061, "RPBE": -0.075}, {"member": "Zr on a site of Hf", "note": "The two farthest sites differ by 0.028 eV, or 32% of the largest energy near the fault, so the reference is that uncertain.", "r2SCAN": 0.087, "PBEsol": 0.058, "RPBE": 0.071}, {"member": "Nb on a site of Hf", "note": "The two farthest sites differ by 0.071 eV, or 49% of the largest energy near the fault, so the reference is that uncertain.", "r2SCAN": 0.145, "PBEsol": 0.157, "RPBE": 0.145}, {"member": "Mo on a site of Hf", "note": "The two farthest sites differ by 0.071 eV, or 11% of the largest energy near the fault, so the reference is that uncertain.", "r2SCAN": 0.062, "PBEsol": 0.096, "RPBE": 0.078}, {"member": "Ru on a site of Hf", "note": "The two farthest sites differ by 0.221 eV, or 54% of the largest energy near the fault, so the reference is that uncertain. The guest lies 0.73 Å off its site at the reference, and not every direction was tried at each site. ", "r2SCAN": 0.407, "PBEsol": 0.254, "RPBE": 0.316}, {"member": "Pd on a site of Hf", "note": "The two farthest sites differ by 0.176 eV, or 33% of the largest energy near the fault, so the reference is that uncertain. The guest lies 0.57 Å off its site at the reference, and not every direction was tried at each site. ", "r2SCAN": 0.282, "PBEsol": 0.19, "RPBE": 0.217}, {"member": "Ta on a site of Hf", "note": "The two farthest sites differ by 0.047 eV, or 52% of the largest energy near the fault, so the reference is that uncertain.", "r2SCAN": 0.062, "PBEsol": 0.109, "RPBE": 0.083}, {"member": "W on a site of Hf", "note": "The two farthest sites differ by 0.080 eV, or 27% of the largest energy near the fault, so the reference is that uncertain.", "r2SCAN": -0.031, "PBEsol": 0.057, "RPBE": 0.014}, {"member": "Pt on a site of Hf", "note": "The two farthest sites differ by 0.179 eV, or 45% of the largest energy near the fault, so the reference is that uncertain. The guest lies 0.79 Å off its site at the reference, and not every direction was tried at each site. ", "r2SCAN": 0.276, "PBEsol": 0.192, "RPBE": 0.216}]}]}